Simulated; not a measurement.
{"series": "Pairs of Al on a site of Si with a defect on a site of N in orthorhombic Si2N2O, at the charge 0", "what_changes": "the partner", "about": "These values are gathered from the members' own records, and the series may have further members that aren't given here. A pair of members is compared in the methods that have both. The methods disagree on it if two put it in opposite orders, each by more than any stated margin, and it's otherwise too close to tell if one is within that margin. Signs are counted likewise. A percentage is null where the mean size is within the margin. Agreement between methods doesn't show that they're right.", "quantities": [{"quantity": "the relaxation volume, in Å³", "methods_and_checks": ["Plane-wave PAW DFT, from supercells' stresses, with each method on its own lattice. Against measurements, and as a share of their mean size, HSE06 missed the volumes of 12 dopants in Si, Ge, GaAs and diamond by 20% on average, the pressure shifts of 16 levels in Si, Ge, GaAs and InP by 19%, and the traceless dipoles of 6 defects in Si and diamond by 26%, with every clear sign right. Most of those levels' shifts are largely the band's own. No other host was checked, and so no oxide or nitride."], "members": [{"member": "O on a site of N", "HSE06": 3.1, "DD-r²SCAN": 2.9, "r²SCAN": 3.1, "HSEsol": 2.9}, {"member": "a vacancy of N", "HSE06": -0.3, "DD-r²SCAN": -0.4, "r²SCAN": -0.4}], "agreement": {"margin": 0.7, "all methods": {"on_each_member's_sign": {"agree": 1, "disagree": 0, "too_close_to_tell": 1}, "on_each_pair's_order": {"agree": 1, "disagree": 0}}, "DD-r²SCAN against HSE06": {"on_each_member's_sign": {"agree": 1, "disagree": 0, "too_close_to_tell": 1}, "on_each_pair's_order": {"agree": 1, "disagree": 0}, "mean_difference": -0.15, "mean_absolute_difference_as_percent_of_the_mean_size": 8.8, "mean_absolute_difference_in_changes_between_members_as_percent_of_their_mean_size": 2.9}, "r²SCAN against HSE06": {"on_each_member's_sign": {"agree": 1, "disagree": 0, "too_close_to_tell": 1}, "on_each_pair's_order": {"agree": 1, "disagree": 0}, "mean_difference": -0.05, "mean_absolute_difference_as_percent_of_the_mean_size": 2.9, "mean_absolute_difference_in_changes_between_members_as_percent_of_their_mean_size": 2.9}}}]}